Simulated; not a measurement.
{"title": "Ordered monolayers of R–SH (R = 12,12,12-trifluorododecyl) on bare W(110)", "method": "Plane-wave PAW DFT in VASP 6.6.1, at 0 K with no vibrations. rev-vdW-DF2 relaxed the structures, and r²SCAN+rVV10, optB88-vdW and BEEF-vdW are single points on those. The three vdW-DFs use VASP's recommended PAW datasets at 500 eV, and r²SCAN+rVV10 harder ones at 600 eV. The single points have real-space projectors, a dipole correction and on a metal a finer mesh of k-points than the relaxations. Smearing is Gaussian, of 0.15 eV on a metal and otherwise 0.03, and energies are extrapolated to none. At each density, rigid molecules with extended chains were packed from random starts, the learned potential PET-MAD-S with D3 relaxed and varied the best of those, and DFT relaxed the lowest few. The free molecule is the lowest of up to four conformers, with its chain extended.", "known_errors": "This kind of calculation missed our marks against measured monolayers, each of which was compared at its measured density, or else at the one with the lowest energy per molecule. For 33 layers the change of work function was off by 0.5 to 0.6 eV (69 to 87%, by the functional), mostly too negative, which is about as poor as guessing one value. Only 8 of those were measured from a clean face, and there rev-vdW-DF2 was off by 0.4 eV (56%). The tilts of 22 were off by 23° (109%), mostly too large. The thicknesses of 13 were off by 18%, and the densities of 18 by 19%, both mostly too small. The energies are unchecked. A second, harder search of 55 random layers found a packing over 0.1 eV lower for 3 of them, by up to 0.3 eV (16%). It moved their changes of work function, which depend strongly on the packing, by about 0.14 eV (12%) on average, and by up to 1.6 eV. Finer k-points moved 16 layers' energies by at most 0.02 eV (0.3% on average). The layer is a perfect crystal with at most three molecules in its cell, on a flat face. So small a cell can space the heads unevenly, which overstates a layer's crowding. A real layer has disordered chains, domains and pinholes, and may rebuild the face, as thiolates do on Cu, Ag and Au by binding adatoms. The search started from the stated form of the head, with acidic protons free to move, so another form may be lower. No barrier to forming the layer, or to its falling apart, was calculated. The energies leave out the entropy that a gas loses on binding, and any solvent, so they don't by themselves say which density forms. ", "face": {"name": "bare W(110)", "made": "The slab was cut from the bulk crystal, with 4 atomic layers. The lowest 2 are held at the bulk's places. It keeps the lattice constants of r²SCAN+rVV10, and was relaxed again in each layer's own cell."}, "molecule": {"formula": "C₁₂H₂₃F₃S", "smiles": "SCCCCCCCCCCCC(F)(F)F", "R": "12,12,12-trifluorododecyl"}, "equation": "R–SH → RS* + ½ H₂", "notation": "* marks what is on the face, and a negative energy is downhill from the clean face and the gas. A tilt is from the face's normal, and the thickness runs from the clean face's highest atom to each molecule's highest, both other than H, and is averaged over the cell's molecules. The change of work function is that of the vacuum level over the face, against that under the slab.", "layers": [{"molecules_per_nm²": 4.72, "area_per_molecule_Å²": 21.2, "molecules_in_the_cell": 1, "k_points": "9×10", "energy_of_the_equation_per_molecule_eV": {"rev-vdW-DF2": -3.36, "r²SCAN+rVV10": -3.61, "optB88-vdW": -3.71, "BEEF-vdW": -2.85}, "energy_per_area_in_rev-vdW-DF2_eV_per_nm²": -15.9, "work_function_of_the_clean_slab_eV": {"rev-vdW-DF2": 5.07, "r²SCAN+rVV10": 5.02, "optB88-vdW": 5.07, "BEEF-vdW": 5.07}, "tilt_of_each_tail_degrees": [34], "thickness_Å": 16.0, "gauche_bonds_within_the_cell's_tails": 0, "each_molecule's_bonds_to_the_face_Å": ["S–W 2.45, S–W 2.48, S–W 2.52"], "packings_relaxed_with_the_potential": 54, "DFT's_other_packings_above_it_eV_per_molecule": [0.05, 0.08]}, {"molecules_per_nm²": 4.04, "area_per_molecule_Å²": 24.7, "molecules_in_the_cell": 2, "k_points": "5×8", "energy_of_the_equation_per_molecule_eV": {"rev-vdW-DF2": -3.38, "r²SCAN+rVV10": -3.59, "optB88-vdW": -3.7, "BEEF-vdW": -2.95}, "energy_per_area_in_rev-vdW-DF2_eV_per_nm²": -13.7, "work_function_of_the_clean_slab_eV": {"rev-vdW-DF2": 5.07, "r²SCAN+rVV10": 5.02, "optB88-vdW": 5.07, "BEEF-vdW": 5.07}, "tilt_of_each_tail_degrees": [47, 39], "thickness_Å": 14.7, "gauche_bonds_within_the_cell's_tails": 0, "each_molecule's_bonds_to_the_face_Å": ["S–W 2.41, S–W 2.42, S–W 2.48", "S–W 2.42, S–W 2.45, S–W 2.47"], "packings_relaxed_with_the_potential": 78, "DFT's_other_packings_above_it_eV_per_molecule": [0.03, 0.07]}, {"molecules_per_nm²": 3.54, "area_per_molecule_Å²": 28.3, "molecules_in_the_cell": 1, "k_points": "8×8", "energy_of_the_equation_per_molecule_eV": {"rev-vdW-DF2": -3.39, "r²SCAN+rVV10": -3.62, "optB88-vdW": -3.7, "BEEF-vdW": -2.99}, "energy_per_area_in_rev-vdW-DF2_eV_per_nm²": -12.0, "work_function_of_the_clean_slab_eV": {"rev-vdW-DF2": 5.07, "r²SCAN+rVV10": 5.02, "optB88-vdW": 5.06, "BEEF-vdW": 5.06}, "tilt_of_each_tail_degrees": [50], "thickness_Å": 13.5, "gauche_bonds_within_the_cell's_tails": 0, "each_molecule's_bonds_to_the_face_Å": ["S–W 2.40, S–W 2.41, S–W 2.50, S–W 3.23"], "packings_relaxed_with_the_potential": 71, "DFT's_other_packings_above_it_eV_per_molecule": [0.0, 0.03]}], "between_the_densities": {"molecules_per_nm²_with_the_lowest_energy_per_molecule": {"rev-vdW-DF2": 3.54, "r²SCAN+rVV10": 3.54, "optB88-vdW": 4.72, "BEEF-vdW": 3.54}, "one_density_is_within_0.05_eV_of_the_lowest_in_every_method": true, "energy_of_each_added_molecule_eV": {"from 3.54 to 4.04 per nm²": {"rev-vdW-DF2": -3.3, "r²SCAN+rVV10": -3.4, "optB88-vdW": -3.7, "BEEF-vdW": -2.7}, "from 4.04 to 4.72 per nm²": {"rev-vdW-DF2": -3.2, "r²SCAN+rVV10": -3.7, "optB88-vdW": -3.8, "BEEF-vdW": -2.2}}, "note": "An added molecule's energy is a small difference between two layers, which magnifies their errors several times."}, "structure_of_one_layer": {"molecules_per_nm²": 4.04, "cell_Å": [[-9.126, 2.581, 0.0], [-0.913, -5.162, 0.0], [0.0, 0.0, 42.0]], "atoms_Å": ["W -6.39 -1.29 1.00 held", "W -5.48 0.00 3.24 held", "W -4.56 1.29 5.49", "W -4.54 -2.55 7.72", "W -7.30 1.29 1.00 held", "W -7.30 -2.58 3.24 held", "W -6.39 -1.31 5.48", "W -5.47 -0.01 7.70", "W -3.65 -1.29 1.00 held", "W -2.74 0.00 3.24 held", "W -2.75 -3.88 5.48", "W -1.86 -2.60 7.71", "W -4.56 1.29 1.00 held", "W -4.56 -2.58 3.24 held", "W -3.64 -1.29 5.48", "W -2.73 0.01 7.66", "W -0.91 -1.29 1.00 held", "W 0.00 0.00 3.24 held", "W -9.12 -1.27 5.47", "W -8.17 -0.04 7.71", "W -2.74 -3.87 1.00 held", "W -1.83 -2.58 3.24 held", "W -0.91 -1.29 5.49", "W 0.00 0.01 7.68", "W -9.13 -1.29 1.00 held", "W -8.21 0.00 3.24 held", "W -7.30 1.29 5.50", "W -7.34 -2.56 7.69", "S -0.49 -1.58 9.42", "C -0.52 -1.24 11.26", "C -1.52 -0.14 11.60", "C -1.24 0.47 12.97", "C -2.20 1.59 13.36", "C -1.80 2.29 14.66", "C -2.76 3.40 15.09", "C -2.32 4.10 16.38", "C -3.28 5.19 16.84", "C -2.84 5.86 18.14", "C -3.80 6.94 18.63", "C -3.32 7.56 19.94", "C -4.29 8.53 20.54", "F -3.77 9.19 21.62", "F -4.68 9.50 19.64", "F -5.45 7.93 20.97", "H 0.51 -0.93 11.49", "H -0.73 -2.20 11.76", "H -2.55 -0.54 11.54", "H -1.45 0.65 10.82", "H -1.26 -0.31 13.76", "H -0.21 0.87 12.98", "H -2.25 2.34 12.53", "H -3.23 1.18 13.46", "H -0.78 2.70 14.55", "H -1.73 1.54 15.47", "H -2.84 4.15 14.27", "H -3.77 2.99 15.22", "H -2.22 3.34 17.18", "H -1.31 4.52 16.24", "H -3.38 5.96 16.04", "H -4.29 4.77 16.97", "H -1.83 6.31 18.00", "H -2.72 5.09 18.92", "H -3.91 7.73 17.86", "H -4.80 6.49 18.77", "H -3.15 6.78 20.70", "H -2.37 8.09 19.80", "S -5.02 1.60 9.46", "C -5.52 1.72 11.24", "C -5.62 3.16 11.74", "C -6.13 3.19 13.18", "C -6.22 4.60 13.76", "C -6.82 4.64 15.17", "C -6.95 6.05 15.73", "C -7.56 6.10 17.13", "C -7.68 7.51 17.71", "C -8.24 7.51 19.13", "C -8.32 8.91 19.75", "C -8.79 8.86 21.20", "C -8.80 10.19 21.89", "F -9.28 10.12 23.16", "F -7.54 10.74 21.97", "F -9.58 11.12 21.23", "H -4.77 1.14 11.80", "H -6.48 1.19 11.28", "H -6.29 3.73 11.07", "H -4.62 3.64 11.67", "H -7.14 2.72 13.22", "H -5.49 2.57 13.82", "H -5.21 5.06 13.78", "H -6.83 5.24 13.09", "H -6.20 4.02 15.85", "H -7.82 4.16 15.15", "H -5.95 6.53 15.75", "H -7.56 6.67 15.04", "H -8.57 5.62 17.11", "H -6.96 5.47 17.81", "H -6.68 7.99 17.71", "H -8.32 8.13 17.05", "H -7.61 6.87 19.77", "H -9.25 7.05 19.13", "H -7.32 9.38 19.71", "H -8.99 9.55 19.15", "H -9.82 8.45 21.28", "H -8.14 8.20 21.80"]}, "run_times": ["rev-vdW-DF2 relaxation of a molecule in VASP, with the learned potential PET-MAD-S choosing the steps, 2 runs (39 atoms): 361 to 436 s each on 32 vCPUs (AMD EPYC).", "single points of a molecule in VASP, in rev-vdW-DF2, optB88-vdW, BEEF-vdW (39 atoms): 687 s on 32 vCPUs (AMD EPYC).", "single points of a molecule in VASP, in r²SCAN+rVV10 (39 atoms): 349 s on 32 vCPUs (AMD EPYC).", "rev-vdW-DF2 relaxation of a molecule in VASP, with the learned potential PET-MAD-S choosing the steps (2 atoms): 160 s on 8 vCPUs (AMD EPYC).", "single points of a molecule in VASP, in rev-vdW-DF2, optB88-vdW, BEEF-vdW (2 atoms): 206 s on 8 vCPUs (AMD EPYC).", "single points of a molecule in VASP, in r²SCAN+rVV10 (2 atoms): 183 s on 8 vCPUs (AMD EPYC).", "search over packings with the learned potential PET-MAD-S and D3, 2 runs (50 to 54 atoms): 162 to 210 s each on 16 vCPUs (AMD EPYC, Intel Xeon).", "rev-vdW-DF2 relaxation in VASP, with the learned potential PET-MAD-S choosing the steps, 13 runs (12 to 50 atoms): 555 to 4,303 s each on 16 vCPUs (AMD EPYC, Intel Xeon).", "single points in VASP, in rev-vdW-DF2, optB88-vdW, BEEF-vdW, 7 runs (12 to 50 atoms): 2,171 to 4,755 s each on 16 vCPUs (AMD EPYC, Intel Xeon).", "single points in VASP, in r²SCAN+rVV10, 6 runs (12 to 104 atoms): 3,401 to 15,741 s each on 32 vCPUs (AMD EPYC, Intel Xeon).", "single points in VASP, in rev-vdW-DF2, with spin (50 atoms): 1,116 s on 16 vCPUs (AMD EPYC).", "search over packings with the learned potential PET-MAD-S and D3 (104 atoms): 425 s on 32 vCPUs (AMD EPYC).", "rev-vdW-DF2 relaxation in VASP, with the learned potential PET-MAD-S choosing the steps, 7 runs (54 to 104 atoms): 1,129 to 7,589 s each on 32 vCPUs (AMD EPYC, Intel Xeon).", "single points in VASP, in rev-vdW-DF2, optB88-vdW, BEEF-vdW, 5 runs (54 to 104 atoms): 1,351 to 4,882 s each on 32 vCPUs (AMD EPYC, Intel Xeon).", "single points in VASP, in rev-vdW-DF2, with spin, 2 runs (54 to 104 atoms): 506 to 2,197 s each on 32 vCPUs (AMD EPYC)."]}